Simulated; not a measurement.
{"series": "Adsorption of MeNH2 on α-Al₂O₃(0001)", "what_changes": "how the surface is ended", "about": "These values are gathered from the members' own records, and the series may have further members that aren't given here. A pair of members is compared in the methods that have both. The methods disagree on it if two put it in opposite orders, each by more than any stated margin, and it's otherwise too close to tell if one is within that margin. Signs are counted likewise. A percentage is null where the mean size is within the margin. Agreement between methods doesn't show that they're right.", "quantities": [{"quantity": "adsorption energy, in eV", "methods_and_checks": ["Plane-wave PAW DFT, with one adsorbate in a periodic slab's cell. A learned potential proposed the poses, r²SCAN+rVV10 relaxed the best, and the other functionals took its lowest structure, which they relaxed again on metals and left as it was elsewhere, so another form may be lower in them. Each value is for the lowest structure found in which the adsorbate stays whole, counted from the clean slab and the free adsorbate, and is negative for binding. A member that reacted in every start, or in effect in its lowest structure, is missing. Reactions weren't searched for and no barrier was calculated, so a member with no remark on a lower product may be only metastable too. Members can also differ in their cell, as each one's coverage shows, and unlike surfaces in their slab's thickness and in how fully they're ended."], "members": [{"member": "bare α-Al₂O₃(0001)", "note": "0.7 per nm²; N bonded to the surface's Al at 1.96 Å", "r²SCAN+rVV10": -2.05, "rev-vdW-DF2": -1.89, "RPBE-D3": -1.81, "HSE06-D3": -2.08, "ωB97M-V": -2.02}, {"member": "fluorinated α-Al₂O₃(0001), with 15.3 bridging F per nm²", "note": "0.7 per nm²; no bond to the surface; its class is unchecked against measurements", "r²SCAN+rVV10": -0.28, "rev-vdW-DF2": -0.23, "RPBE-D3": -0.21, "HSE06-D3": -0.28, "ωB97M-V": -0.3}, {"member": "hydroxylated α-Al₂O₃(0001), with 15.3 bridging OH per nm²", "note": "0.7 per nm²; hydrogen-bonded; its class is unchecked against measurements", "r²SCAN+rVV10": -0.57, "rev-vdW-DF2": -0.54, "RPBE-D3": -0.56, "HSE06-D3": -0.58, "ωB97M-V": -0.56}], "agreement": {"margin": 0.05, "all methods": {"on_each_member's_sign": {"agree": 3, "disagree": 0}, "on_each_pair's_order": {"agree": 3, "disagree": 0}}, "rev-vdW-DF2 against r²SCAN+rVV10": {"on_each_member's_sign": {"agree": 3, "disagree": 0}, "on_each_pair's_order": {"agree": 3, "disagree": 0}, "mean_difference": 0.08, "mean_absolute_difference_as_percent_of_the_mean_size": 8.3, "mean_absolute_difference_in_changes_between_members_as_percent_of_their_mean_size": 7.3}, "RPBE-D3 against r²SCAN+rVV10": {"on_each_member's_sign": {"agree": 3, "disagree": 0}, "on_each_pair's_order": {"agree": 3, "disagree": 0}, "mean_difference": 0.107, "mean_absolute_difference_as_percent_of_the_mean_size": 11.0, "mean_absolute_difference_in_changes_between_members_as_percent_of_their_mean_size": 13.0}, "HSE06-D3 against r²SCAN+rVV10": {"on_each_member's_sign": {"agree": 3, "disagree": 0}, "on_each_pair's_order": {"agree": 3, "disagree": 0}, "mean_difference": -0.0133, "mean_absolute_difference_as_percent_of_the_mean_size": 1.4, "mean_absolute_difference_in_changes_between_members_as_percent_of_their_mean_size": 1.7}, "ωB97M-V against r²SCAN+rVV10": {"on_each_member's_sign": {"agree": 3, "disagree": 0}, "on_each_pair's_order": {"agree": 3, "disagree": 0}, "mean_difference": 0.00667, "mean_absolute_difference_as_percent_of_the_mean_size": 2.1, "mean_absolute_difference_in_changes_between_members_as_percent_of_their_mean_size": 2.8}}}]}